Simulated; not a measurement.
{"what": "One Ar atom of 25 eV hits bare monoclinic HfO₂(-111), at 75° from the normal, as an ion from a plasma would", "aimed_at": "point 2 of an evenly scattered sequence, travelling at 36° from the x axis", "series": "Other records change one of the energy, the projectile, the angle, the aim and the surface.", "method": "Born–Oppenheimer dynamics on r²SCAN forces from plane-wave PAW DFT in VASP, at a cutoff of 400 eV, with the PAW files O_GW_new, Hf_sv_GW and Ar_GW, the Γ point, Gaussian smearing of 0.08 eV and no dipole correction. Our script moved the atoms by velocity Verlet, with a varying time step. The slab was relaxed in r²SCAN, to forces of 0.03 eV/Å, and starts at rest, with no thermal or zero-point motion. The Ar arrives as a neutral atom with 25 eV far from the surface, and stands for an ion that has been neutralised on its way in. The atoms at the slab's back are on weak springs, with friction and a mass of at least 16 daltons, so that they take up the shock as a deep solid would. Atoms over 4.6 Å to the side of the first contact have a weaker friction, which takes up what would have spread sideways, unless the projectile has touched them or they're off their sites. Spin-polarised states are tried as atoms come loose. They're also tried every 70 steps while a bond is broken. If a trial's state is lower, and the atom or group that gains the moment is loose, that gets the difference back as motion, having been pulled back by too high a state. Otherwise the difference is lost. Whatever comes clear of the slab is taken out of the cell, and its energy is corrected for the rest of its way by calculating it and the slab apart. The run ends 60 fs after the last atom had 1 eV or was on its way out, or at a limit of time or steps. It goes on for up to 510 fs after the hardest collision while a halogen, or a projectile heavier than He, is driven in and most of the energy is potential, since it may then rebound. If a bond has changed, an atom other than H is over 2 Å from its place, or the slab has gained or lost an atom, it's then relaxed with its back held, which is a sudden quench.", "surface": "The slab was cut from the bulk crystal, with 3 trilayers, of which the lowest is held. Its back is bare and relaxed. For this impact it was thickened by 3.2 Å of its crystal. The cell is Hf₄₈O₉₆, over 131 Å², and 12.0 Å thick. Here only 27 atoms count as its back, and the rest are free.", "known_errors": "This is one trajectory, and no yield or mean. The first collision changes smoothly with the aim and the energy, but what leaves and what damage stays can change wholly with a shift of a few tenths of an Å, as a real surface's vibrations would bring. The surface is undamaged, where one under a plasma is soon disordered. The electrons stay in their ground state, so an ion's neutralisation energy and any heating of the electrons are left out. The usual cells' sizes and frictions were tested with the learned potential NEP89 and a ZBL repulsion, on 780 impacts of Ar at 25 to 75 eV on 13 surfaces, against cells of about 800 to 1,500 atoms, which for the amorphous ones were wider but no deeper. The projectile's fate was the same in 97%, and the energy that it kept differed by a mean 0.4% of the impact's. Where either cell lost an atom off its top, both lost as many in about 70%. The counts of broken bonds differed by 28% of their mean. This sort of impact hasn't been checked against measurements.", "doubts": ["Some of these results are doubtful; see the notes after them."], "depths": "Depths count down from the host's top, which is the highest atom of its own elements in the slab at rest, outside any loose molecule, and are negative above that. Bonds are judged by distance.", "first_atoms_near_the_line_of_flight_in_r²SCAN": [{"atom": "Hf", "depth_Å": 0.9, "off_the_line_by_Å": 1.67, "bonded_to": "6 O", "its_shortest_bond_Å": 1.97, "Bader_charge_e": 2.62}, {"atom": "O", "depth_Å": 0.44, "off_the_line_by_Å": 1.94, "bonded_to": "3 Hf", "its_shortest_bond_Å": 2.08, "Bader_charge_e": -1.32}, {"atom": "O", "depth_Å": 0.96, "off_the_line_by_Å": 1.1, "bonded_to": "3 Hf", "its_shortest_bond_Å": 2.05, "Bader_charge_e": -1.31}, {"atom": "Hf", "depth_Å": 1.48, "off_the_line_by_Å": 1.3, "bonded_to": "6 O", "its_shortest_bond_Å": 2.05, "Bader_charge_e": 2.61}], "outcome_in_r²SCAN": "The Ar is reflected, and keeps 23.47 eV (93.9% of its energy). Nothing else leaves within 235 fs. No bond is left broken or new.", "the_trajectory_in_r²SCAN": {"fs": 235, "steps": 167, "the_projectile's_greatest_depth_Å": -1.05, "its_closest_approaches_Å": {"Hf": 2.1, "O": 2.19}, "what_came_clear": [{"what": "Ar", "through": "the top", "clear_after_fs": 174, "kinetic_energy_far_away_eV": 23.47, "degrees_from_the_normal": 73, "turned_by_degrees": 32, "cost_of_the_rest_of_its_way_when_taken_out_eV": 0.01}], "greatest_kinetic_energy_of_one_of_the_slab's_atoms_eV": {"O": {"in_the_trajectory": 0.37, "from_a_head-on_collision_of_two_free_atoms": 20.42}, "Hf": {"in_the_trajectory": 0.38, "from_a_head-on_collision_of_two_free_atoms": 14.94}}, "where_the_energy_is_at_the_end_eV": {"the_motion_of_all_that_left": 23.47, "the_motion_of_all_that_stayed": 0.97, "potential_energy": 0.79, "taken_up_by_friction": 0.3, "lost_by_the_total's_error": -0.53}, "some_steps": {"columns": ["fs", "the projectile's depth, Å", "its kinetic energy, eV", "its nearest atom, Å", "the slab's kinetic energy, eV", "the potential energy, eV"], "rows": [[1.2, -3.15, 25.02, "O 3.78", 0.0, -0.02], [7.1, -2.98, 25.05, "O 3.71", 0.0, -0.04], [13.0, -2.81, 25.06, "O 3.43", 0.0, -0.04], [18.9, -2.64, 25.06, "O 3.10", 0.0, -0.02], [24.8, -2.47, 25.02, "O 2.89", 0.0, 0.03], [30.7, -2.3, 24.98, "O 2.82", 0.01, 0.07], [36.6, -2.14, 25.01, "O 2.90", 0.01, 0.06], [42.6, -1.98, 25.06, "O 3.07", 0.01, 0.02], [78.1, -1.12, 23.48, "Hf 2.31", 0.23, 1.46], [85.5, -1.05, 21.28, "Hf 2.10", 0.39, 3.52], [103.1, -1.35, 22.72, "O 2.40", 0.83, 1.69], [133.8, -2.29, 23.43, "O 3.60", 0.82, 1.04], [170.4, -3.45, 23.48, "O 4.04", 0.96, 0.88], [211.0, null, null, null, 0.89, 0.93]]}}, "the_hardest_collision": {"about": "The step with the greatest force on the projectile, before anything had left. Its potential energy counts from the slab at rest and the projectile far away, and is a single point in each method on r²SCAN's structures.", "fs": 85.5, "depth_Å": -1.05, "nearest_atom": "Hf", "distance_Å": 2.1, "r²SCAN_force_eV_per_Å": 11.9, "the_projectile's_kinetic_energy_eV": 21.28, "potential_energy_eV": {"r²SCAN": 3.52, "r²SCAN+rVV10": 3.35, "PBEsol": 3.28, "RPBE": 4.23}, "the_methods'_spread": "0.95 eV, which is 4% of the impact's energy"}, "starting_structure": {"about": "36 atoms at and beneath the first contact, relaxed in r²SCAN. All places are in Cartesian Å, with x and y from the aim, and z from the host's top. The line of flight crosses x = y = 0 at z = 2.00.", "cell": [[11.87, 0.0, 0.0], [-4.945, 11.033, 0.0], [0.0, 0.0, 26.0]], "r²SCAN_gap_on_these_k-points_eV": 4.42, "atoms": ["O -0.51 -2.20 0.00", "O 0.15 5.15 0.00", "O 5.75 1.48 0.00", "O -3.18 0.56 -0.44", "O 2.43 -3.12 -0.44", "O 3.09 4.24 -0.44", "O 3.02 0.48 -0.56", "O -2.59 4.16 -0.56", "Hf -2.03 -1.33 -0.90", "Hf 4.23 2.35 -0.90", "O -0.75 0.35 -0.96", "O 0.04 2.67 -1.17", "O 5.64 -1.01 -1.17", "Hf -1.98 2.09 -1.18", "Hf 3.62 -1.58 -1.18", "Hf 0.58 -3.01 -1.43", "Hf 1.24 4.34 -1.43", "Hf 1.16 0.88 -1.48", "O 1.58 -1.12 -1.97", "O 2.39 2.46 -2.18", "O -3.88 -1.22 -2.18", "O -1.11 -2.08 -2.50", "O 5.16 1.59 -2.50", "O -0.45 5.27 -2.50", "O -1.93 1.74 -3.14", "O 3.68 -1.94 -3.14", "O 0.78 0.81 -3.54", "O 0.91 -2.97 -3.76", "O 1.57 4.38 -3.76", "Hf 1.93 -1.05 -4.08", "O 3.20 0.56 -4.22", "Hf 2.08 2.40 -4.30", "O -2.25 -0.71 -4.62", "Hf -0.98 0.87 -4.77", "O 0.01 2.82 -5.07", "O 0.17 -0.96 -5.28"]}, "notes_on_the_results": {"doubts": ["The total energy rose by up to 0.53 eV (2% of the impact's energy).", "The total energy's final error, of 0.53 eV (2% of the impact's energy), is over a tenth of the little that the projectile lost."]}, "run_times": ["r²SCAN relaxation in VASP (144 atoms): 2,528 s on 32 vCPUs (Intel Xeon).", "single points of a free atom or molecule in VASP, in several spin states (r²SCAN) (1 atoms): 32 s on 16 vCPUs (AMD EPYC).", "a leg of a r²SCAN trajectory in VASP, 2 runs (145 atoms): 7,078 to 7,286 s each on 32 vCPUs (Intel Xeon).", "single points in VASP (r²SCAN, r²SCAN+rVV10, PBEsol, RPBE), 2 runs (144 to 145 atoms): 476 to 798 s each on 32 vCPUs (AMD EPYC, Intel Xeon).", "single points of a free atom or molecule in VASP, in several spin states (r²SCAN, r²SCAN+rVV10, PBEsol, RPBE) (1 atoms): 54 s on 16 vCPUs (AMD EPYC).", "r²SCAN single point in VASP, with Bader's charges by critic2 (144 atoms): 340 s on 32 vCPUs (Intel Xeon)."]}